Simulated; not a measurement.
{"formula": "Zr5Ir2Bi2", "space_group": "Cmce", "property": "orbital make-up of the electronic states", "method": {"name": "r²SCAN, with Löwdin's projections of the states", "program": "our DFT code", "known_error": "In our tests on 61 crystals, our DFT code and VASP agreed within 0.05 eV on a centre and 1 point on a share nine times in ten, but another choice of orbitals often changes a share by 10 to 60% of itself, and typically moves a centre by 0.1 eV, or by 0.3 for an early metal's d and 0.7 for a metal's p."}, "notes": ["Our DFT code projects the states on free atoms' orbitals, made orthogonal by Löwdin's method, and our own script averages over energy, so counts and shares are approximate.", "A shell's centre is the mean energy of the middle 80% of its filled states, over all its element's atoms, and its marks are the means around their 10% and 90% points. Its count includes its share of the bonds, so a formally empty shell has one too.", "Energies are from the Fermi level, and states are counted down to −12 eV, or −17 for Zr 4d, Bi 6s and Bi 6p. A shell may have gaps between its marks, so its centre is a mean and needn't be a level. Weight in a distant band can pull a mark far out, and the centre too.", "Densities of states are of both spins, and are converged to about 5%, except beside narrow peaks and in dips. Those at the Fermi level are averaged over about 0.1 eV, so beside a steep edge they take in its tail.", "The rest of the states lies in shells that aren't named, such as most elements' outer s, or in no orbital, as between the atoms. Most metals' empty p shells aren't projected on, so their neighbours' counts and shares take in part of that weight.", "These states are calculated without spin–orbit coupling, which would split Bi 6p and Ir 5d."], "structure": {"cell": {"a": 14.762, "b": 7.434, "c": 7.559}, "sites": [["Zr", "4a", 0, 0, 0], ["Zr", "16g", 0.1134, 0.1575, 0.3365], ["Ir", "8f", 0, 0.1402, 0.6297], ["Bi", "8d", 0.2089, 0, 0]], "relaxed_in": "r²SCAN", "starting_structure": "a guess, made by putting other elements into another crystal's structure, and relaxing or resizing it with learned potentials"}, "values": {"filled_shells": {"Zr 4d": {"electrons_per_atom": 3.0, "centre_eV": -2.26, "lower_mark_eV": -4.6, "upper_mark_eV": -0.3}, "Ir 5d": {"electrons_per_atom": 7.9, "centre_eV": -3.23, "lower_mark_eV": -4.4, "upper_mark_eV": -1.7}, "Bi 6s": {"electrons_per_atom": 1.7, "centre_eV": -11.27, "lower_mark_eV": -11.8, "upper_mark_eV": -8.7}, "Bi 6p": {"electrons_per_atom": 3.8, "centre_eV": -2.82, "lower_mark_eV": -4.6, "upper_mark_eV": -1.0}}, "states_at_the_fermi_level_per_eV_per_atom": 0.78, "mean_states_per_eV_per_atom_in_ranges_from_the_fermi_level": {"−1.5 to 0 eV": 0.74, "−0.3 to 0 eV": 0.83, "0 to 0.3 eV": 0.65, "0 to 1.5 eV": 0.8}, "shares_at_the_fermi_level_percent": {"Zr 4d": 68, "Ir 5d": 9, "Bi 6p": 9, "Bi 6s": 1, "the rest": 13}, "states_at_the_fermi_level_per_eV_per_atom_of_its_element": {"Zr 4d": 0.96, "Ir 5d": 0.31, "Bi 6s": 0.021, "Bi 6p": 0.31}}, "ground_state": {"method": "r²SCAN", "program": "our DFT code", "energy_above_hull_meV_per_atom": 0, "magnetic_order": "none"}, "notes_on_the_results": {"notes": ["Within 1.5 eV of the Fermi level the density of states, per eV and atom and averaged over about 0.1 eV, is highest (1.26) at +0.95 eV. Within 1.5 eV of the Fermi level it is lowest (0.49) at +0.30 eV."]}, "run_times": {"this_property": ["Our DFT code, r²SCAN single point with density of states (18 atoms, 180 k-points, 900-point k-mesh for the density of states): 98 s on 16 vCPUs (AMD EPYC)."]}}